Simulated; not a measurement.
{"formula": "Y2CrIr3", "space_group": "R-3m", "property": "magnetocrystalline anisotropy and orbital moments", "method": {"name": "r²SCAN with spin–orbit coupling, in the projected form, by second variation, summed by tetrahedra", "program": "dft", "known_error": "On 20 ferromagnetic metals in our tests, given their measured structures and orders, it had the measured easy direction for 16 and the anisotropy constant within a factor of two for 10, but another order can reverse its sign. r²SCAN has no unique form for spins that can tilt. On 60 random magnets with small cells, in the DFT code but with smearing, older PAW data and coarser k-meshes, the spin–orbit part in its multicollinear form, which we trust less, differed from the projected form's by a median of 21%, and had the other sign for 6. In the projected form, second variation came within 10% of self-consistent runs for 56 of the 58 of those that had both."}, "notes": ["In the calculated order, spins are opposed in all of the Cr–Cr pairs at 5.16 Å and in none at 5.49 Å. The real crystal's pattern can be another.", "With so heavy an element, second variation can be a third off a self-consistent result.", "The anisotropy is for 0 K, and includes the dipolar energy. We haven't tested the orbital moments against measurements.", "The remaining notes are on the crystal's structure and ground state.", "r²SCAN can give a metal moments that are too large, or that the real one lacks, and can choose the wrong order."], "values": {"anisotropy_constant_MJ_per_m3": 2.23, "anisotropy_energy_meV_per_magnetic_atom": 1.5, "easy_axis": "c", "direction_is_clear_of_the_k_point_error": true, "orbital_moments_μB": {"spins along c": {"Y": -0.002, "Cr": -0.023}, "spins along a": {"Y": -0.014, "Cr": 0.02}}}, "structure": {"cell": {"a": 5.49, "c": 12.206}, "sites": [["Y", "6c", 0, 0, 0.3737], ["Cr", "3a", 0, 0, 0], ["Ir", "9d", 0.5, 0, 0.5]], "relaxed_in": "r²SCAN", "starting_structure": "a guess, made by putting other elements into another crystal's structure, and relaxing or resizing it with learned potentials"}, "ground_state": {"method": "r²SCAN", "program": "dft", "energy_above_hull_meV_per_atom": 0, "magnetic_order": "antiferromagnetic"}, "notes_on_the_results": {"notes": ["Spin–orbit coupling is added to the collinear state by second variation. In r²SCAN the spin moments within atomic spheres are Y ±0.03, Cr ±2.45 μB.", "The easy axis is c. Spins at right angles to it, along a, cost 1.48 meV per magnetic atom more, so K = 2.23 MJ/m³, to within about 0.49 from the k-points and how they are summed.", "In meV per magnetic atom, the energy along a less that along c is made of +2.13 from spin–orbit coupling in second variation with smearing, −0.64 from removing the smearing and −0.01 from the dipolar fields between the atoms (without a sample's shape). Half the change in each element's spin–orbit energy is Y +0.16, Cr +0.24, Ir +1.51. That splits what two elements cause together equally between them, and would add up to the first part if second order were exact.", "Orbital moments are means over a site's atoms, projected on orthogonalised (Löwdin) atomic orbitals, in second variation, and positive where parallel to the atom's spin.", "The dipolar part is summed over the spin density of the run without spin–orbit coupling. It leaves out each atom's field on itself, taking an atom to be all the points that lie nearest to it. With touching spheres as the atoms, it would be −0.02 meV per magnetic atom, in place of −0.01.", "In its projected form, r²SCAN sees the spin density only along the direction that is being tested, so a tilt of the spins away from that direction has no exchange field.", "The finest k-mesh has 5,292 points. The directions' energies are summed on it by tetrahedra, which have no smearing but converge more slowly with the k-mesh. The density, the spin and orbital moments and the elements' shares have a Gaussian smearing of 0.1 eV. The PAW data and the cutoff, of 627 eV, are the defaults of the DFT code."]}, "run_times": {"this_property": ["r²SCAN single point (12 atoms, 196 k-points, spin-polarised): 59 s on 4 vCPUs (Intel Xeon).", "NumPy and SciPy, dipolar sum over the spin density: 12 s on 4 vCPUs (Intel Xeon).", "r²SCAN single point with force-theorem magnetic anisotropy, continued from the converged state, 2 runs (12 atoms, 196 k-points, spin-polarised): 6.7 min (1,568-point k-mesh for the non-self-consistent bands) and 15 min (5,292-point k-mesh for the non-self-consistent bands) on 4 vCPUs (Intel Xeon).", "Together these used 93 vCPU-minutes."]}}